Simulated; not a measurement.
{"formula": "Gd2WO6", "space_group": "P2/c", "property": "refractive index and optical absorption", "method": {"name": "r²SCAN by independent particles, moved to HSE06's gap, without excitons, local fields, phonons or spin–orbit coupling", "program": "dft", "known_error": "We have no test on magnets, and in our tests on 54 other crystals with direct gaps over 1.2 eV, it missed the refractive index measured below the gap by 3% on average."}, "notes": ["In a magnet one shift for all transitions is crude, and those within an ion's own shell, which colour many such crystals, are missing. If p, d or f levels of W form a band edge, spin–orbit coupling mixes them, which can brighten a weak or forbidden transition, though not one that parity forbids, and can shrink the spread between polarisations. r²SCAN misplaces the f levels of Gd, so the transitions from or to them are unreliable.", "Spin–orbit coupling, which is left out, narrows the band gap by an estimated 0.06 eV, and may move the onsets by as much.", "The onsets share the error of HSE06's gap. In our tests on 35 oxides of early transition metals to which it gave over 4 eV, HSE06's gap was always wider than the measured one, mostly an edge of absorption, by 1.0 eV on average.", "Coordinates of k are in the reciprocal axes of the conventional cell.", "The remaining notes are on the crystal's structure and ground state.", "In a wide-gap oxide of Ti, V, Nb, Ta, Mo or W, the gap in r²SCAN is typically 0 to 15% below the measured edge of absorption, by our tests.", "r²SCAN can choose the wrong magnetic order, or give one to a crystal that really has none."], "caution": "The crystal's structure or ground state is in some doubt; see the notes after the results.", "values": {"refractive_index_at_long_wavelengths": 2.13, "electronic_permittivity": 4.53, "refractive_index_at_589_nm": 2.18, "refractive_index_at_589_nm_by_polarisation": {"along b": 2.15, "at 45° from a": 2.15, "at 31° from c": 2.24}, "birefringence_at_long_wavelengths": 0.084, "birefringence_at_589_nm": 0.097, "abbe_number": 31, "onset_of_direct_absorption_at_1_per_μm_eV": 4.89, "onset_above_band_gap_eV": 0.15, "onset_of_direct_absorption_at_10_per_μm_eV": 5.11, "direct_absorption_at_589_nm_per_μm": 0, "efficiency_of_an_ideal_solar_cell_0.5_μm_thick_by_direct_absorption_percent": 0.0}, "structure": {"cell": {"a": 7.702, "b": 5.405, "c": 11.492, "beta": 104.12}, "sites": [["Gd", "2e", 0, 0.1825, 0.25], ["Gd", "2f", 0.5, 0.2363, 0.25], ["Gd", "4g", 0.2991, 0.3085, 0.9229], ["W", "4g", 0.2208, 0.248, 0.6128], ["O", "4g", 0.0069, 0.1414, 0.889], ["O", "4g", 0.1362, 0.3483, 0.4544], ["O", "4g", 0.2092, 0.4909, 0.2266], ["O", "4g", 0.2826, 0.0378, 0.7691], ["O", "4g", 0.3527, 0.0142, 0.0703], ["O", "4g", 0.4354, 0.4624, 0.6038]], "relaxed_in": "r²SCAN", "starting_structure": "a guess, made by putting other elements into another crystal's structure, and relaxing or resizing it with learned potentials"}, "ground_state": {"method": "r²SCAN", "program": "dft", "energy_above_hull_meV_per_atom": 0, "magnetic_order": "antiferromagnetic", "kind_of_order_is_decided_in_this_method": false}, "notes_on_the_results": {"notes": ["Every transition is moved up by 1.25 eV, which makes the least direct gap 4.78 eV, as in HSE06. The band gap in HSE06 is 4.74 eV, and without phonons nothing is absorbed between the two.", "The transition across r²SCAN's least direct gap, at the zone-boundary point k = (0.5, 0, −0.5), is forbidden or nearly so: its Kane energy 2|p|²/m is under 0.01 eV. The first transition at that point whose mean Kane energy is 1 eV or more lies 1.04 eV higher.", "Some polarisation reaches 1 per μm at 4.87 eV, and at 5.00 eV all of them do, a spread of 0.13 eV. The first polarisation lies at 29° from c and the last at 46° from a, 87° apart.", "Up to 12 eV, the mean ε₂, smoothed, has peaks of 5.4 at 6.1 eV and 5.8 at 10.5 eV.", "The remaining notes are on the crystal's structure and ground state.", "The magnetic order is undecided, since the lowest states are too close to rank with confidence."]}, "run_times": {"this_property": ["HSE06 single point with band energies (36 atoms, 12 k-points, bands at 8 k-points, spin-polarised): 3.0 min on 16 vCPUs (AMD EPYC).", "r²SCAN single point with independent-particle optics, 2 runs (36 atoms, 105 k-points, spin-polarised): 6.1 min (1 k-point for the optics, 176 empty bands) and 39 min (218 empty bands) on 16 vCPUs (AMD EPYC).", "Together these used 13 vCPU-hours."]}}